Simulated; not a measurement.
{"formula": "SrAu2S4", "space_group": "I4_1/a", "property": "infrared spectrum", "method": {"name": "r²SCAN, from the harmonic vibrations at Γ and the Born charges", "program": "dft", "known_error": "In our tests of r²SCAN on 200 measured infrared and Raman lines of 41 crystals, half of the frequencies were within 1.6% and nine in ten within 7%, soft ones worst, but no intensity was compared with a measurement."}, "notes": ["By symmetry, the optical modes are 3Ag + 4Bg + 4Eg, seen in Raman spectra alone; 6Au + 6Eu, seen in infrared spectra alone; and 6Bu, seen in neither.", "Only a few kinds of bond are examined in naming a mode's motion, so it may also stretch others.", "The lines are at their harmonic, transverse frequencies. Stability away from Γ wasn't calculated. Intensities are areas, averaged over directions and for a mole of the formula as it's written. A relative one has the largest as 100, and is null where symmetry forbids the line. Brackets give the direction of the field that is absorbed. Only the main shares of the kinetic energy are given.", "The values leave out spin–orbit coupling."], "values": {"infrared_active_lines": 12, "strongest_line_cm-1": 354, "its_intensity_km_per_mol": 156, "total_intensity_km_per_mol": 698, "highest_polar_longitudinal_frequency_cm-1": 360, "lines": [{"frequency_cm-1": 65, "symmetry": "Au (∥ c)", "relative_intensity": 3, "raman_active": false, "kinetic_energy": "Au 90%"}, {"frequency_cm-1": 71, "symmetry": "Bu", "relative_intensity": null, "raman_active": false, "kinetic_energy": "Au 84%, S 16%"}, {"frequency_cm-1": 80, "symmetry": "Bu", "relative_intensity": null, "raman_active": false, "kinetic_energy": "Au 91%"}, {"frequency_cm-1": 86, "symmetry": "Eu (⊥ c)", "relative_intensity": 4, "raman_active": false, "kinetic_energy": "Au 88%"}, {"frequency_cm-1": 95, "symmetry": "Eu (⊥ c)", "relative_intensity": 50, "raman_active": false, "kinetic_energy": "Sr 57%, Au 35%"}, {"frequency_cm-1": 95, "symmetry": "Au (∥ c)", "relative_intensity": 2, "raman_active": false, "kinetic_energy": "Au 74%, Sr 16%"}, {"frequency_cm-1": 95, "symmetry": "Eg", "relative_intensity": null, "raman_active": true, "kinetic_energy": "Sr 79%, S 21%"}, {"frequency_cm-1": 108, "symmetry": "Au (∥ c)", "relative_intensity": 25, "raman_active": false, "kinetic_energy": "Sr 57%, Au 30%"}, {"frequency_cm-1": 113, "symmetry": "Bg", "relative_intensity": null, "raman_active": true, "kinetic_energy": "Sr 97%"}, {"frequency_cm-1": 132, "symmetry": "Eu (⊥ c)", "relative_intensity": 2, "raman_active": false, "kinetic_energy": "Au 79%"}, {"frequency_cm-1": 152, "symmetry": "Ag", "relative_intensity": null, "raman_active": true, "kinetic_energy": "S 100%"}, {"frequency_cm-1": 156, "symmetry": "Bu", "relative_intensity": null, "raman_active": false, "kinetic_energy": "Au 96%"}, {"frequency_cm-1": 176, "symmetry": "Eg", "relative_intensity": null, "raman_active": true, "kinetic_energy": "S 81%, Sr 19%"}, {"frequency_cm-1": 182, "symmetry": "Bg", "relative_intensity": null, "raman_active": true, "kinetic_energy": "S 100%"}, {"frequency_cm-1": 198, "symmetry": "Bu", "relative_intensity": null, "raman_active": false, "kinetic_energy": "S 93%"}, {"frequency_cm-1": 204, "symmetry": "Eu (⊥ c)", "relative_intensity": 79, "raman_active": false, "kinetic_energy": "S 85%"}, {"frequency_cm-1": 217, "symmetry": "Au (∥ c)", "relative_intensity": 33, "raman_active": false, "kinetic_energy": "S 87%"}, {"frequency_cm-1": 276, "symmetry": "Bg", "relative_intensity": null, "raman_active": true, "kinetic_energy": "S 97%"}, {"frequency_cm-1": 283, "symmetry": "Eg", "relative_intensity": null, "raman_active": true, "kinetic_energy": "S 98%", "motion": "stretches Au–S"}, {"frequency_cm-1": 296, "symmetry": "Ag", "relative_intensity": null, "raman_active": true, "kinetic_energy": "S 100%", "motion": "stretches Au–S"}, {"frequency_cm-1": 317, "symmetry": "Bu", "relative_intensity": null, "raman_active": false, "kinetic_energy": "S 91%", "motion": "stretches Au–S"}, {"frequency_cm-1": 319, "symmetry": "Eu (⊥ c)", "relative_intensity": 69, "raman_active": false, "kinetic_energy": "S 85%", "motion": "stretches Au–S"}, {"frequency_cm-1": 327, "symmetry": "Ag", "relative_intensity": null, "raman_active": true, "kinetic_energy": "S 100%", "motion": "stretches Au–S"}, {"frequency_cm-1": 328, "symmetry": "Au (∥ c)", "relative_intensity": 1, "raman_active": false, "kinetic_energy": "S 79%, Au 21%", "motion": "stretches Au–S"}, {"frequency_cm-1": 345, "symmetry": "Eg", "relative_intensity": null, "raman_active": true, "kinetic_energy": "S 100%", "motion": "stretches Au–S"}, {"frequency_cm-1": 351, "symmetry": "Au (∥ c)", "relative_intensity": 79, "raman_active": false, "kinetic_energy": "S 84%, Au 16%", "motion": "stretches Au–S"}, {"frequency_cm-1": 354, "symmetry": "Eu (⊥ c)", "relative_intensity": 100, "raman_active": false, "kinetic_energy": "S 83%, Au 17%", "motion": "stretches Au–S"}, {"frequency_cm-1": 365, "symmetry": "Bg", "relative_intensity": null, "raman_active": true, "kinetic_energy": "S 100%", "motion": "stretches Au–S"}, {"frequency_cm-1": 369, "symmetry": "Bu", "relative_intensity": null, "raman_active": false, "kinetic_energy": "S 88%", "motion": "stretches Au–S"}]}, "structure": {"origin_choice": 2, "cell": {"a": 7.261, "c": 12.067}, "sites": [["Sr", "4a", 0, 0.25, 0.125], ["Au", "8d", 0, 0, 0.5], ["S", "16f", 0.1467, 0.0317, 0.3251]], "relaxed_in": "r²SCAN", "starting_structure": "a guess, made by putting other elements into another crystal's structure, and relaxing or resizing it with learned potentials"}, "ground_state": {"method": "r²SCAN", "program": "dft", "energy_above_hull_meV_per_atom": 0, "magnetic_order": "none"}, "notes_on_the_results": {"notes": ["The Born charges, as means over directions and each element's atoms, are 2.53 for Sr, 0.73 for Au and −1.00 for S. A line's dipole needn't follow from the mean Born charges, since their principal values run from −0.48 to 2.05 for Au and from −1.58 to −0.61 for S.", "The remaining notes are on the crystal's structure and ground state.", "At its size, the gap in r²SCAN is typically 20 to 40% too narrow, by our tests, and can be under half the real one."]}, "run_times": {"this_property": ["r²SCAN DFPT Γ-point phonons, permittivity and Born charges with their ground state (14 atoms, 75 k-points, further k-points of its own for the field's response): 53 s on 16 vCPUs (AMD EPYC)."]}}